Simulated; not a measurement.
{"reaction": "Nb(CH3)3Cl2 + SiF2 → Nb(SiClF2)(CH3)3Cl", "what": "Insertion in the gas: SiF2 inserts into the Nb–Cl bond.", "about": "One reaction of two uncharged molecules in the gas. The first is a precursor for atomic layer or chemical vapour deposition, a fragment of one or the product of its earlier exchanges, and the other a co-reactant, etchant, by-product or radical that it may meet. Such reactions run where doses overlap, and are only analogues of those on a surface. The reaction was listed by rule, so the same pair may react faster in another way, and its molecules may never have been made. Each is taken as a monomer, though some, such as BH3 and many of Al's, dimerise. Formulas show which atoms are joined, and no multiple bonds.", "method": {"program": "PySCF 2.15.1, in Gaussian basis sets with density fitting. Elements beyond Kr have scalar-relativistic core potentials, and lighter ones no relativity.", "search": "The learned potential OrbMol-v2 searched each molecule's shapes, conformers and spins. It sought the path from random guesses with the bonds half made, and by drawing the free molecules together, and followed each saddle down on both sides. Isomers of one complex are taken to interconvert freely.", "structures": "The lowest few forms of each molecule and the lowest path's saddles were relaxed in ωB97X-D3(BJ), in def2-TZVP with def2-SVP on C and H. So were that path's intermediates, and the reactants' complex and the deepest one where the potential binds them by over 34 kJ/mol, in one whole spin. That functional also gave the harmonic vibrations (by finite differences), the dipoles, the Mayer bond orders and the Hirshfeld charges, whose free atoms are spherical, spin-restricted Hartree–Fock ones.", "energies": "Single points on those structures in def2-TZVPD, with no counterpoise correction. ωB97M-V is the main method, and each molecule has the spin that is lowest in it. Open shells are unrestricted, and so is a singlet saddle, pair's complex or molecule with a partly filled d shell, where ωB97X-D3(BJ) finds that lower. Those states were tested for stability only in that functional, from which the others start. The d⁰ molecules of Cr, Ru and Os were tested too, unless a doubt says otherwise, but are taken as open shells only where all four functionals prefer that by 8 kJ/mol or more, since exact exchange favours it. Other singlet molecules are restricted and untested. r²SCAN has no exact exchange, and usually puts barriers too low. Spin–orbit coupling is left out, but for the levels of free O, OH and halogen atoms, which are from separate first-order PBE0 runs in our DFT code.", "CCSD(T)": "On restricted Hartree–Fock orbitals with a frozen core, in def2-TZVPP, plus MP2's change on going to def2-QZVPP. It isn't extrapolated to a complete basis. Transition metals' outer s and p shells, and the d shells of Ga to Br and In to I, are correlated in these valence bases with no counterpoise correction, which overbinds their saddles and complexes (by up to 26 kJ/mol, or 39%, in a few tests in MP2).", "thermal_terms": "Ideal gases at 1 bar, of rigid rotors with unscaled harmonic vibrations, each in one conformer. The entropy of modes under about 100 cm⁻¹ is damped by Grimme's formula. All the methods share these terms.", "rates": "Transition-state theory from the free reactants over each saddle, with Eckart's tunnelling. That is in series with their meeting, as hard spheres 5 Å across, and with the products' parting, by detailed balance with such a meeting (or for a single product, with its falling apart at kT/h). They're forward rates, in the limit of high pressure, with any complex in a steady state. An error of 10 kJ/mol changes one eightfold at 300 °C. The shared entropies' error can be tenfold too, and isn't in the spread."}, "known_errors": ["Against measurements on small molecules, ωB97M-V missed three of our five marks. Its reaction enthalpies are off by 7 kJ/mol on average (8%) in 27 cases with no transition metal, which passed, and by 20 (24%) in 14 with one, which missed. Its 16 rates of abstraction are off threefold on average, which passed. Its 12 other rates are off twentyfold, and their changes between like cases by 106%, which missed. The worst are its only two of transition metals: Ti(NMe2)4 with NH3 is ten million times too slow, for no known reason, and Fe(CO)4 with H2, which changes spin, 20,000 times too fast. Its 20 activation energies are off by 7 kJ/mol (42%), which missed. In that order CCSD(T), which lacks that Ti case, is off by 6%, 16%, elevenfold, eightfold and 21%. Four more cases have no calculated rate. Nearly all the rates are of silanes and germanes, and none is of Mo, W, Ru, Rh or Ir, nor of an exchange between centres, a silylation, an addition to an oxo or a transfer of O.", "In 47 random cases with a rate, most of them small, a separate search from other random starts gave one over ten times higher in 1 (2%), by 300,000 times, and over ten times lower in 2.", "DFT refines only the potential's lowest saddle for a stage, unless that fails. "], "molecules": {"Nb(CH3)3Cl2": {"spin": "singlet", "reacting_bonds": ["Nb–Cl 2.32 Å, order 1.15"], "charges_e": ["Nb +0.79"], "dipole_D": 0.05, "symmetry_number": 6}, "SiF2": {"spin": "singlet", "dipole_D": 1.09, "symmetry_number": 2}, "Nb(SiClF2)(CH3)3Cl": {"spin": "singlet", "reacting_bonds": ["Nb–Si 2.53 Å, order 0.97", "Si–Cl 2.06 Å, order 1.12"], "charges_e": ["Nb +0.69", "Si +0.32"], "dipole_D": 3.75, "symmetry_number": 1}}, "the_parted_bond_in_the_product": "Nb–Cl 3.58 Å, order 0.08", "reaction_enthalpy_at_298_K_kJ_mol": {"ωB97M-V": -88.7, "PW6B95-D3(BJ)": -95.3, "PBE0-D3(BJ)": -108.8, "r²SCAN-D4": -106.4, "CCSD(T)": -90.8, "range": "20.1 kJ/mol, 21% of their mean size", "signs": "agree"}, "of_which_zero_point_kJ_mol": 7.6, "reaction_entropy_at_298_K_J_mol_K": -175.9, "ωB97M-V_reaction_free_energy_at_1_bar_kJ_mol": {"100 °C": -23.3, "200 °C": -6.3, "300 °C": 10.4, "400 °C": 26.8}, "paths": [{"whole_spin": "singlet", "tries": 64, "path": "The lowest found. A lower one may exist.", "stages": [{"no_barrier": "On the potential the free reactants can fall together into the product with no barrier. ωB97X-D3(BJ) single points at 18 places on that approach, from +24 to -113 kJ/mol over those molecules in their lowest spins, show none over 4 kJ/mol, though one between two of them wouldn't show, and that functional and basis tend to bind more than ωB97M-V does."}], "lowest_complexes_found": [{"what": "the reactants' complex", "enthalpy_over_the_free_reactants_at_298_K_kJ_mol": {"ωB97M-V": -19.3, "PW6B95-D3(BJ)": -23.5, "PBE0-D3(BJ)": -20.6, "r²SCAN-D4": -21.7, "range": "4.2 kJ/mol, 20% of their mean size", "signs": "agree"}, "entropy_at_298_K_J_mol_K": -148.6, "parting": ["Nb–Cl 2.39 Å, order 0.93"], "forming": ["Nb–Si 3.89 Å, order 0.05", "Si–Cl 2.78 Å, order 0.24"], "charge_on_the_first_reactants_atoms_e": 0.1}]}], "rates": {"no_saddle": "The methods enter only by the reaction's free energy, so their agreement says nothing of the rate's error.", "°C": [100, 200, 300, 400], "log10_rate_constant_cm3_per_molecule_and_s": {"hard spheres": [-9.5, -9.5, -9.4, -9.4]}, "ωB97M-V_log10_chance_per_collision": [0.0, 0.0, 0.0, 0.0], "ωB97M-V_limited_at_300_°C_by": "the reactants' meeting, so this is only a ceiling, and the need to line up can make the real rate far lower"}, "doubts": ["A single product has to lose its energy in collisions, so at a reactor's low pressure the rate can be far lower, or the product may fall apart in another way."], "run_times": ["search over shapes, conformers and spins, with the learned potential OrbMol-v2, 3 runs (3 to 18 atoms): 10 to 99 s each on 4 vCPUs (AMD EPYC).", "ωB97X-D3(BJ) relaxations and vibrations, and single points in four functionals, in PySCF (15 atoms): 662 s on 8 vCPUs (AMD EPYC).", "ωB97X-D3(BJ) relaxations and vibrations, and single points in four functionals, in PySCF (3 atoms): 40 s on 4 vCPUs (AMD EPYC).", "ωB97X-D3(BJ) relaxations and vibrations, and single points in four functionals, in PySCF (18 atoms): 1,477 s on 16 vCPUs (AMD EPYC).", "search for a reaction's path, with the learned potential OrbMol-v2 (18 atoms): 406 s on 16 vCPUs (AMD EPYC).", "ωB97X-D3(BJ) single points along a path, in PySCF (18 atoms): 446 s on 16 vCPUs (Intel Xeon).", "ωB97X-D3(BJ) relaxation of a complex, its vibrations, and single points in four functionals, in PySCF (18 atoms): 2,386 s on 16 vCPUs (AMD EPYC).", "CCSD(T) in a triple-zeta basis, and MP2 in that and a quadruple-zeta one, in PySCF (15 atoms): 2,659 s on 16 vCPUs (Intel Xeon).", "CCSD(T) in a triple-zeta basis, and MP2 in that and a quadruple-zeta one, in PySCF (3 atoms): 43 s on 4 vCPUs (AMD EPYC).", "CCSD(T) in a triple-zeta basis, and MP2 in that and a quadruple-zeta one, in PySCF (18 atoms): 7,859 s on 32 vCPUs (AMD EPYC)."]}